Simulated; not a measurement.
{"film": "amorphous In–Zn oxide (In:Zn = 1:3)", "defect": "one added O", "series": "Added O atoms in amorphous In–Zn oxide (In:Zn = 1:3), from site to site", "method": "Plane-wave PAW DFT in our DFT code, at the one k-point (¼, ¼, ¼) and at the film's own fixed lattice. r²SCAN found the structures, with the middle of a smooth cutoff at 330 eV in the searches and then at 540 eV. HSE06, DD-PBE0 and HISS are single points at those structures, at 510 eV. DD-PBE0 has 1/ε∞ = 0.252 of exact exchange, by the film's calculated ε∞, and HISS is a double range-separated hybrid. An even number of electrons was relaxed without spin, and then tested for a lower magnetic state in r²SCAN, but in the hybrids only at a peroxide's saddles with a narrow gap. \"HSE06, relaxed\" is no single point, but has each structure converged again in HSE06. At each charge DFT relaxed starting structures about the site. Where a first round of those gave a form of the wanted sort, with an even number of electrons, a learned potential proposed more. The lowest form of that sort was taken, which needn't be the lowest in the cell. Where hops were searched, it then settled, step by step, into any lower minimum that it reaches with its charge kept, either over less than 0.2 eV or, if that minimum is no hop away, by a way no higher than its lowest hop. The film wasn't annealed about it. At −2 the added O is an oxide ion like the rest, and is taken to be the one that is left over when all O are matched to the perfect film's sites by the least movement. At 0 two O are bonded, as a peroxide. The first starts lay within about 3.5 Å of the chosen O, and were followed wherever they relaxed to. The charge −1, which has one hole within 4.2 Å of the added O, was searched from their forms. A single hole counts as trapped if two atoms have at least 0.45 of its spin in r²SCAN, by Hirshfeld's moments. r²SCAN tends to spread a hole, and to distort the film too little about it. It may find none where a hybrid would, and the hybrids' single points may bind one too weakly. That, or a missed form, would make the correlation energy U too low. So a hole was also relaxed in HSE06 directly, with the metals pushed back from one O near the defect, and the spin set there. It began from r²SCAN's lowest minimum, or from the form with no hole, and r²SCAN's starts may include its result. In \"HSE06, relaxed\", levels and comparisons between sites take the lower of the two forms, unless that hole went over 4.2 Å away. Where it's over 0.1 eV the lower, those comparisons leave out the other methods' values that involve this charge, as a film's means always do. They leave out those values in every method where HSE06's hole didn't stay at the defect, and r²SCAN's lies over 0.2 eV above one that spread or went elsewhere. A hop moves the defect by over 1.5 Å, or changes which anions are bonded to each other. It keeps its charge all the way, and in r²SCAN has a barrier back of at least 0.15 eV. Ways on which the charge leaves for a band weren't aimed at, and don't count. An oxide ion often moves by pushing on the next, so any O within 3 Å of it may make that move. But where the spare's own place moves no more than 1.5 Å, it's called a rearrangement, and isn't ranked among the ion's hops. A peroxide's paths were searched without spin, so a lower one on which its two holes part would be missed. A hop's barrier is r²SCAN's highest saddle over the start, with no zero-point energy or correction for images. Where it has several, those within 0.1 eV of that one were tested too, and some lower ones, as where its prefactor is large. So was every saddle at which a peroxide's bond is over 1.6 Å long, or shared with a third O, as the hybrids raise those. Its rate adds the waiting time over any of them that lengthens the wait by a quarter or more in some method. An untested one may still be the slowest. A rate is along that one way, and counts no time in any minimum but the start. A hop's end may fall further. A single hop may be undone, so these aren't the activation energies of diffusion. Climbing-image nudged elastic bands (NEBs) ran towards the likeliest neighbouring minima. A saddle was sought at each hump, and any that converged was relaxed down both sides, until saddles, or NEBs with no hump, joined the two ends, or a few rounds had run. The lowest hops found are given, with each sort of end in turn. Rates are from harmonic transition-state theory with quantum modes and no thermal expansion, times Skodje and Truhlar's tunnelling factor for a parabolic barrier. A prefactor is one saddle's rate divided by exp(−barrier/kT), so it includes the zero-point energy, which the barrier leaves out. Every method's rate has r²SCAN's prefactor, in which any other mode within 15 cm⁻¹ of zero counts as 15. The modes are the whole cell's, at the lower cutoff. Structures and charges are r²SCAN's. A way that was still unjoined after a few rounds of NEBs was dropped, unless those put it under every joined hop, in which case more were run. In, Ga and Zn count as bonded to O, F or N within 2.65, 2.35 and 2.5 Å, and to Cl within 0.35 more. Two anions are bonded within 2.1 Å, or 2.3 with Cl. A metal's count of O leaves out an added O₂. Its bond to O is broken or made if it passes that length by 0.15 Å on both sides.", "film's_making": "The film is modelled by 7 cubic, periodic and stoichiometric cells of 153 atoms, with no surface and no hydrogen of their own. A learned potential cooled each from a melt, at 30 K/ps from 1,900 to 700 K, at no pressure. Most compositions were cooled more slowly, but those like this one then tend to crystallise. 3 more of this film's cells were dropped for beginning to crystallise. r²SCAN relaxed the cells to zero pressure, though a cube keeps a shear stress of about 1 GPa, and aged them: it put a vacancy (neutral, and +2) or a proton at each O, or a hydride beside each metal atom, relaxed, undid that and relaxed again, and kept any form that was over 0.04 eV lower with no O–O or metal–metal bond. A wider search can still find lower ones. A sputtered or ALD film isn't made so, and its structure may differ.", "known_errors": "At 14 sites of seven such defects in two compositions, r²SCAN's search was repeated with about twice the starts and paths. Two, of F and Cl in an O's place, found lower starts and hadn't ended. Of the others' 14 lowest barriers, eight stayed within 0.05 eV, and six fell, by 3 to 23%, so a lower hop is often missed. Converged again in cells four times as large, in r²SCAN at the lower cutoff, 13 barriers moved by 0.06 eV (root mean square; 4% of their mean), and one of them by about 20%. Another, which moves 26 atoms, didn't converge there. At the same structures, 94 r²SCAN barriers, none of them O₂'s, differed in VASP by 0.05 eV (root mean square; 4% of their mean), and the oxide ion's by 9%. Against the RPA at the same structures, 131 barriers of F, Cl, N₂ and the oxide ion differed by 8% in r²SCAN, 4% in HSE06, 5% in DD-PBE0 and 14% in HISS (root mean squares, over their mean of 1.3 eV). But 31 of a peroxide were on average 5% under the RPA's in r²SCAN, and 28% over it in HSE06, 33% in DD-PBE0 and 55% in HISS. These defects' prefactors weren't tested, and nor was the harmonic approximation.", "lab_check": "We know of no measured barrier or rate that is surely this defect's, so these values are unchecked.", "cell": {"atoms": "In18 Zn54 O81", "side_Å": 12.35, "film's_density_g/cm³": 6.03}, "site": "cell 1, site 129, an O that was chosen at random, apart from its cell's others", "charges": [{"charge": "−2", "start": {"it_is": "an oxide ion", "its_anions": [{"atom": "O", "its_metals_(and_how_many_O_each_has)": "Zn at 1.91 Å (4 O), Zn at 2.06 Å (5 O), In at 2.12 Å (7 O), In at 2.18 Å (6 O)", "Bader_charge_e": -1.27}]}, "other_charges'_lowest_forms,_with_electrons_at_the_conduction_edge": {"0": {"away_Å": 2.1, "over_this_start,_with_that_move_but_no_barrier_eV": {"r²SCAN": 0.22, "HSE06": 0.54, "DD-PBE0": 1.17, "HISS": 1.52, "HSE06, relaxed": 0.57}}, "−1": {"away_Å": 0.2, "over_this_start,_with_that_move_but_no_barrier_eV": {"r²SCAN": 0.49, "HSE06": 1.02, "DD-PBE0": 1.35, "HISS": 1.67, "HSE06, relaxed": 0.95}}}, "search": "22 relaxations at neighbouring places, 22 NEBs and 14 saddles, some of which may be the same", "hops": [{"hop": "the spare oxide ion moves on", "the_spare's_place_moves,_whichever_O_takes_it,_by_Å": 4.8, "saddles_on_the_way": 2, "film's_change": {"furthest_move": "O by 2.68 Å", "move_over_0.5_Å": "13 O, 3 Zn and 1 In", "bonds_broken": "6 In–O and 7 Zn–O", "bonds_made": "6 In–O and 6 Zn–O"}, "saddle": {"its_unstable_mode_moves_most": "O", "moving_O's_metals": "Zn at 1.95 Å (5 O), Zn at 2.11 Å (5 O), In at 2.11 Å (6 O)", "atoms_within_3.5_Å_of_the_moving_O_xyz": "O 0.00 0.00 0.00; Zn 1.13 -0.13 -1.59; Zn -0.30 -0.53 2.02; In -1.75 -1.03 -0.61; O -1.51 1.09 1.83; O 2.50 -0.94 -0.25; Zn -1.89 1.92 0.00; O -1.37 -1.99 1.29; O -0.74 -0.58 -2.60; Zn 0.16 2.02 1.92; O 1.76 2.33 0.87; Zn 2.96 0.82 0.43; In 1.67 -2.57 0.85; O -2.92 0.72 -1.14; O 1.55 1.92 -2.13; Zn 0.85 3.07 -0.82; O 1.48 -1.56 2.67", "imaginary_wavenumber_cm⁻¹": 62}, "end": {"it_is": "an oxide ion", "its_anions": [{"atom": "O", "its_metals_(and_how_many_O_each_has)": "Zn at 1.97 Å (4 O), Zn at 1.98 Å (4 O), Zn at 1.99 Å (5 O), Zn at 2.10 Å (4 O)", "Bader_charge_e": -1.25}]}, "end_over_the_start_eV": {"r²SCAN": 0.06, "HSE06": 0.14, "DD-PBE0": 0.14, "HISS": 0.27, "HSE06, relaxed": 0.13}, "barrier_eV": {"r²SCAN": 0.79, "HSE06": 0.87, "DD-PBE0": 0.88, "HISS": 1.09, "HSE06, relaxed": 0.86}, "barrier's_range_across_methods": {"eV": 0.3, "percent_of_their_mean": 33}, "zero-point_change_eV": -0.05, "rates": {"100 °C": {"prefactor_THz": 18.0, "log10_of_the_rate_per_second": {"HSE06": 1.4, "DD-PBE0": 1.3, "HISS": -1.5, "HSE06, relaxed": 1.6}, "range_in_decades": 3.1}, "250 °C": {"prefactor_THz": 15.0, "log10_of_the_rate_per_second": {"HSE06": 4.7, "DD-PBE0": 4.7, "HISS": 2.6, "HSE06, relaxed": 4.9}, "range_in_decades": 2.2}, "400 °C": {"prefactor_THz": 14.0, "log10_of_the_rate_per_second": {"HSE06": 6.6, "DD-PBE0": 6.5, "HISS": 5.0, "HSE06, relaxed": 6.7}, "range_in_decades": 1.7}}, "notes": ["At the saddle, in r²SCAN, the highest filled level lies over the conduction edge or within 0.3 eV of it, so in a larger cell the band may take its electrons.", "Much of the cell rearranges on the way, so its barrier and prefactor may depend strongly on the cell's size."]}, {"hop": "the spare oxide ion moves on", "the_spare's_place_moves,_whichever_O_takes_it,_by_Å": 6.92, "saddles_on_the_way": 2, "film's_change": {"furthest_move": "O by 1.73 Å", "move_over_0.5_Å": "7 O, 7 Zn and 1 In", "bonds_broken": "4 In–O and 8 Zn–O", "bonds_made": "1 In–O and 8 Zn–O"}, "saddle": {"its_unstable_mode_moves_most": "O", "moving_O's_metals": "Zn at 1.83 Å (3 O), Zn at 1.96 Å (5 O), In at 2.16 Å (6 O)", "atoms_within_3.5_Å_of_the_moving_O_xyz": "O 0.00 0.00 0.00; Zn -1.57 0.89 -0.30; Zn 0.72 1.28 1.30; In -0.37 -1.77 -1.19; O -0.94 2.39 0.82; O -1.45 -2.17 0.72; O 1.73 -1.79 -1.20; Zn -1.76 -0.91 2.06; O 2.31 0.21 1.91; O -0.03 -0.34 -2.99; In 2.55 -1.52 0.69; O 2.16 2.56 0.25; O -2.44 -1.60 -1.77; Zn 1.93 -0.04 -2.84; Zn -0.91 1.30 -3.08", "imaginary_wavenumber_cm⁻¹": 60}, "end": {"it_is": "an oxide ion", "its_anions": [{"atom": "O", "its_metals_(and_how_many_O_each_has)": "Zn at 1.91 Å (4 O), Zn at 1.91 Å (5 O), Zn at 2.00 Å (5 O), In at 2.29 Å (7 O)", "Bader_charge_e": -1.27}]}, "end_over_the_start_eV": {"r²SCAN": 0.65, "HSE06": 0.65, "DD-PBE0": 0.66, "HISS": 0.76, "HSE06, relaxed": 0.62}, "barrier_eV": {"r²SCAN": 0.82, "HSE06": 0.85, "DD-PBE0": 0.85, "HISS": 0.95, "HSE06, relaxed": 0.84}, "barrier's_range_across_methods": {"eV": 0.14, "percent_of_their_mean": 16}, "zero-point_change_eV": -0.02, "rates": {"100 °C": {"prefactor_THz": 23.0, "log10_of_the_rate_per_second": {"r²SCAN": 2.3, "HSE06": 1.8, "DD-PBE0": 1.8, "HISS": 0.5, "HSE06, relaxed": 2.0}, "range_in_decades": 1.8}, "250 °C": {"prefactor_THz": 23.0, "log10_of_the_rate_per_second": {"r²SCAN": 5.5, "HSE06": 5.1, "DD-PBE0": 5.1, "HISS": 4.2, "HSE06, relaxed": 5.2}, "range_in_decades": 1.3}, "400 °C": {"prefactor_THz": 23.0, "log10_of_the_rate_per_second": {"r²SCAN": 7.2, "HSE06": 7.0, "DD-PBE0": 7.0, "HISS": 6.2, "HSE06, relaxed": 7.1}, "range_in_decades": 1.0}}, "notes": ["Much of the cell rearranges on the way, so its barrier and prefactor may depend strongly on the cell's size."]}], "barriers_of_the_other_hops_that_were_found,_in_r²SCAN_at_the_lower_cutoff_eV": [0.88, 0.99, 1.16], "notes": ["r²SCAN's search also met a minimum 0.13 eV under the start, with the defect 3.5 Å away and 34 of the atoms moved by over 0.5 Å. That may be a gain of the film's own.", "In r²SCAN, HSE06 and relaxed HSE06, another charge's lowest form lies under the top of every hop that was found, so it may sooner change its charge. Doing so in place may take more."]}, {"charge": "0", "start": {"it_is": "a peroxide ion", "bonds": ["O–O at 1.485 Å"], "its_anions": [{"atom": "O", "its_metals_(and_how_many_O_each_has)": "Zn at 1.95 Å (4 O), In at 2.21 Å (7 O)", "Bader_charge_e": -0.71}, {"atom": "O", "its_metals_(and_how_many_O_each_has)": "Zn at 1.95 Å (4 O), Zn at 2.06 Å (5 O)", "Bader_charge_e": -0.72}]}, "other_charges'_lowest_forms,_with_electrons_at_the_conduction_edge": {"−1": {"away_Å": 2.3, "over_this_start,_with_that_move_but_no_barrier_eV": {"r²SCAN": 0.26, "HSE06": 0.48, "DD-PBE0": 0.18, "HISS": 0.14, "HSE06, relaxed": 0.39}}, "−2": {"away_Å": 2.1, "over_this_start,_with_that_move_but_no_barrier_eV": {"r²SCAN": -0.22, "HSE06": -0.54, "DD-PBE0": -1.17, "HISS": -1.52, "HSE06, relaxed": -0.57}}}, "search": "36 relaxations at neighbouring places, 20 NEBs and 24 saddles, some of which may be the same", "hops": [{"hop": "the O–O bond passes to another pair of O", "saddles_on_the_way": 2, "film's_change": {"furthest_move": "O by 1.90 Å", "move_over_0.5_Å": "2 O and 1 Zn", "bonds_broken": "1 In–O and 2 Zn–O", "bonds_made": "1 In–O and 3 Zn–O"}, "saddle": {"its_unstable_mode_moves_most": "O", "bonds": ["O–O at 1.910 Å", "O–O at 1.998 Å"], "its_anions": [{"atom": "O", "its_metals_(and_how_many_O_each_has)": "Zn at 2.00 Å (4 O), Zn at 2.13 Å (5 O), In at 2.35 Å (6 O)", "Bader_charge_e": -0.71}, {"atom": "O", "its_metals_(and_how_many_O_each_has)": "Zn at 1.96 Å (4 O), Zn at 1.97 Å (4 O), In at 2.12 Å (6 O)", "Bader_charge_e": -0.99}, {"atom": "O", "its_metals_(and_how_many_O_each_has)": "Zn at 1.96 Å (4 O), Zn at 2.21 Å (5 O), In at 2.22 Å (6 O), Zn at 2.26 Å (5 O)", "Bader_charge_e": -1.06}], "moving_O's_metals": "Zn at 2.00 Å (4 O), Zn at 2.13 Å (5 O), In at 2.35 Å (6 O)", "atoms_within_3.5_Å_of_the_moving_O_xyz": "O 0.00 0.00 0.00; O -0.17 1.66 -0.93; O 0.50 -1.53 1.19; Zn -2.00 -0.09 0.06; Zn 0.64 -1.76 -1.00; In 1.87 1.10 -0.92; Zn 2.25 -0.69 1.49; O 1.40 -0.39 -2.43; O -2.12 0.14 2.02; O 2.55 1.36 1.04; O -2.50 -1.81 -0.81; Zn -0.06 3.25 0.23; Zn -1.69 1.80 -2.15; O 3.20 -0.75 -0.33; In -1.05 -1.57 2.79; O -3.02 1.44 -0.63; Zn -1.01 1.42 2.99", "imaginary_wavenumber_cm⁻¹": 262}, "end": {"it_is": "a peroxide ion", "bonds": ["O–O at 1.527 Å"], "its_anions": [{"atom": "O", "its_metals_(and_how_many_O_each_has)": "Zn at 2.01 Å (4 O), Zn at 2.02 Å (4 O), In at 2.19 Å (6 O)", "Bader_charge_e": -0.76}, {"atom": "O", "its_metals_(and_how_many_O_each_has)": "Zn at 1.98 Å (4 O), In at 2.34 Å (6 O), Zn at 2.42 Å (5 O)", "Bader_charge_e": -0.69}]}, "end_over_the_start_eV": {"r²SCAN": 0.71, "HSE06": 0.76, "DD-PBE0": 0.76, "HISS": 0.82, "HSE06, relaxed": 0.75}, "barrier_eV": {"r²SCAN": 1.07, "HSE06": 1.51, "DD-PBE0": 1.53, "HISS": 1.89, "HSE06, relaxed": 1.49}, "barrier's_range_across_methods": {"eV": 0.82, "percent_of_their_mean": 55}, "zero-point_change_eV": -0.04, "rates": {"100 °C": {"prefactor_THz": 12.0, "log10_of_the_rate_per_second": {"r²SCAN": -1.3, "HSE06": -7.3, "DD-PBE0": -7.6, "HISS": -12.4, "HSE06, relaxed": -7.1}, "range_in_decades": 11.1}, "250 °C": {"prefactor_THz": 9.7, "log10_of_the_rate_per_second": {"r²SCAN": 2.7, "HSE06": -1.5, "DD-PBE0": -1.8, "HISS": -5.2, "HSE06, relaxed": -1.4}, "range_in_decades": 7.9}, "400 °C": {"prefactor_THz": 8.9, "log10_of_the_rate_per_second": {"r²SCAN": 5.0, "HSE06": 1.7, "DD-PBE0": 1.5, "HISS": -1.2, "HSE06, relaxed": 1.8}, "range_in_decades": 6.1}}}], "barriers_of_the_other_hops_that_were_found,_in_r²SCAN_at_the_lower_cutoff_eV": [1.08, 1.14, 1.15, 1.74, 1.99], "notes": ["In r²SCAN, HSE06, DD-PBE0, HISS and relaxed HSE06, another charge's lowest form lies under the top of every hop that was found, so it may sooner change its charge in a film that has free electrons. Doing so in place may take more."]}], "note_on_the_runs": "A run of rough relaxations has up to four, with the time of all and the steps of the longest.", "run_times": ["rough r²SCAN relaxations of a search, in our DFT code, 15 runs (154 atoms): 162 to 1,992 s each on 4 vCPUs (AMD EPYC, Intel Xeon).", "rough r²SCAN bands, with their saddles and descents, in our DFT code, 42 runs (154 atoms): 164 to 3,496 s each on 4 vCPUs (AMD EPYC, Intel Xeon).", "r²SCAN saddle search and single point, in our DFT code, 3 runs (154 atoms): 259 to 596 s each on 8 vCPUs (Intel Xeon).", "single points in HSE06, DD-PBE0, HISS, with the search for lower states, in our DFT code, 6 runs (154 atoms): 615 to 1,303 s each on 16 vCPUs (AMD EPYC, Intel Xeon).", "HSE06 saddle search and single point, in our DFT code, 3 runs (154 atoms): 835 to 1,244 s each on 16 vCPUs (AMD EPYC, Intel Xeon).", "r²SCAN relaxation and single point, in our DFT code, 3 runs (154 atoms): 139 to 396 s each on 8 vCPUs (AMD EPYC, Intel Xeon).", "HSE06 relaxation and single point, in our DFT code, 3 runs (154 atoms): 520 to 672 s each on 16 vCPUs (Intel Xeon).", "the whole cell's rough r²SCAN force constants, by finite differences, in our DFT code, 5 runs (154 atoms): 142 to 147 s each on one H100."]}